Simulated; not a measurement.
{"series": "The cleavage of LiNbO3-type LiTaO3 on (0 1 -1 2), with H between sites", "what_changes": "the coverage", "about": "These values are gathered from the members' own records, and the series may have further members that aren't given here. A pair of members is compared in the methods that have both. The methods disagree on it if two put it in opposite orders, each by more than any stated margin, and it's otherwise too close to tell if one is within that margin. Signs are counted likewise. A percentage is null where the mean size is within the margin. Agreement between methods doesn't show that they're right.", "quantities": [{"quantity": "the change in the relaxed work of separation, in eV for each guest", "methods_and_checks": ["The work of separation is the energy to part the crystal at a cut, per unit area, and so is the sum of the two new faces' energies. The rigid one moves the two sides apart with no atom relaxed, and the traction is its slope with the opening. The relaxed work's change for each guest is the guest's energy on the new face less that in the crystal, which is the segregation energy in Rice and Wang's theory of embrittlement. A negative one weakens the crystal. The number of guests is fixed, as in a fast fracture, and every cell is neutral. r²SCAN relaxed a member in VASP 6.6.1 (a patched build), and any other functional is a single point on its structures, strained to its own lattice but for HSE06 and r²SCAN+rVV10. Values of this sort haven't been checked against measurements."], "members": [{"member": "3.56 per nm²", "note": "From either of two starts, a single point for r²SCAN's value kept under half the moments of the state that it repeats, so it may be another magnetic state's. From either of two starts, a single point for PBEsol's value kept under half the moments of the state that it repeats, so it may be another magnetic state's. From either of two starts, a single point for r²SCAN+rVV10's value kept under half the moments of the state that it repeats, so it may be another magnetic state's. The clean slab's relaxation reaches its held middle, whose bonds changed by up to 5.3% and whose forces reach 3.3 eV/Å. So a thicker slab may give a lower work. The cut's two faces differ, and charge or a field can pass between them through so thin a slab. The work may then depend on its thickness.", "r2SCAN": -0.51, "PBEsol": -0.41, "r2SCAN+rVV10": -0.54, "HSE06": -0.54}, {"member": "7.12 per nm²", "note": "The clean slab's relaxation reaches its held middle, whose bonds changed by up to 5.3% and whose forces reach 3.3 eV/Å. So a thicker slab may give a lower work. The cut's two faces differ, and charge or a field can pass between them through so thin a slab. The work may then depend on its thickness.", "r2SCAN": -0.88, "PBEsol": -0.76, "r2SCAN+rVV10": -0.86, "HSE06": -0.88}], "agreement": {"margin": 0.03, "all methods": {"on_each_member's_sign": {"agree": 2, "disagree": 0}, "on_each_pair's_order": {"agree": 1, "disagree": 0}}, "PBEsol against r2SCAN": {"on_each_member's_sign": {"agree": 2, "disagree": 0}, "on_each_pair's_order": {"agree": 1, "disagree": 0}, "mean_difference": 0.11, "mean_absolute_difference_as_percent_of_the_mean_size": 15.8, "mean_absolute_difference_in_changes_between_members_as_percent_of_their_mean_size": 5.4}, "r2SCAN+rVV10 against r2SCAN": {"on_each_member's_sign": {"agree": 2, "disagree": 0}, "on_each_pair's_order": {"agree": 1, "disagree": 0}, "mean_difference": -0.005, "mean_absolute_difference_as_percent_of_the_mean_size": 3.6, "mean_absolute_difference_in_changes_between_members_as_percent_of_their_mean_size": 13.5}, "HSE06 against r2SCAN": {"on_each_member's_sign": {"agree": 2, "disagree": 0}, "on_each_pair's_order": {"agree": 1, "disagree": 0}, "mean_difference": -0.015, "mean_absolute_difference_as_percent_of_the_mean_size": 2.2, "mean_absolute_difference_in_changes_between_members_as_percent_of_their_mean_size": 8.1}}}, {"quantity": "the change in the peak of the rigid traction, in per cent", "methods_and_checks": ["The work of separation is the energy to part the crystal at a cut, per unit area, and so is the sum of the two new faces' energies. The rigid one moves the two sides apart with no atom relaxed, and the traction is its slope with the opening. The relaxed work's change for each guest is the guest's energy on the new face less that in the crystal, which is the segregation energy in Rice and Wang's theory of embrittlement. A negative one weakens the crystal. The number of guests is fixed, as in a fast fracture, and every cell is neutral. r²SCAN relaxed a member in VASP 6.6.1 (a patched build), and any other functional is a single point on its structures, strained to its own lattice but for HSE06 and r²SCAN+rVV10. Values of this sort haven't been checked against measurements."], "members": [{"member": "3.56 per nm²", "note": "From either of two starts, a single point for r²SCAN's value kept under half the moments of the state that it repeats, so it may be another magnetic state's. From either of two starts, a single point for PBEsol's value kept under half the moments of the state that it repeats, so it may be another magnetic state's. From either of two starts, a single point for r²SCAN+rVV10's value kept under half the moments of the state that it repeats, so it may be another magnetic state's. The clean slab's relaxation reaches its held middle, whose bonds changed by up to 5.3% and whose forces reach 3.3 eV/Å. So a thicker slab may give a lower work. The cut's two faces differ, and charge or a field can pass between them through so thin a slab. The work may then depend on its thickness.", "r2SCAN": -19.8, "PBEsol": -18.0, "r2SCAN+rVV10": -18.7}, {"member": "7.12 per nm²", "note": "The clean slab's relaxation reaches its held middle, whose bonds changed by up to 5.3% and whose forces reach 3.3 eV/Å. So a thicker slab may give a lower work. The cut's two faces differ, and charge or a field can pass between them through so thin a slab. The work may then depend on its thickness.", "r2SCAN": -13.7, "PBEsol": -12.8, "r2SCAN+rVV10": -12.9}], "agreement": {"margin": 1.0, "all methods": {"on_each_member's_sign": {"agree": 2, "disagree": 0}, "on_each_pair's_order": {"agree": 1, "disagree": 0}}, "PBEsol against r2SCAN": {"on_each_member's_sign": {"agree": 2, "disagree": 0}, "on_each_pair's_order": {"agree": 1, "disagree": 0}, "mean_difference": 1.35, "mean_absolute_difference_as_percent_of_the_mean_size": 8.1, "mean_absolute_difference_in_changes_between_members_as_percent_of_their_mean_size": 14.8}, "r2SCAN+rVV10 against r2SCAN": {"on_each_member's_sign": {"agree": 2, "disagree": 0}, "on_each_pair's_order": {"agree": 1, "disagree": 0}, "mean_difference": 0.95, "mean_absolute_difference_as_percent_of_the_mean_size": 5.7, "mean_absolute_difference_in_changes_between_members_as_percent_of_their_mean_size": 4.9}}}]}